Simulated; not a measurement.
{"formula": "Sr3SiO", "space_group": "Imma", "property": "infrared spectrum", "method": {"name": "r²SCAN+rVV10, from the harmonic vibrations at Γ and the Born charges, with the response to a field in r²SCAN", "program": "dft", "known_error": "In our tests of r²SCAN on 200 measured infrared and Raman lines of 41 crystals, half of the frequencies were within 1.6% and nine in ten within 7%, soft ones worst, but no intensity was compared with a measurement."}, "notes": ["By symmetry, the optical modes are 3Ag + 2B1g + 3B2g + 4B3g, seen in Raman spectra alone; 5B1u + 4B2u + 4B3u, seen in infrared spectra alone; and 2Au, seen in neither.", "Only a few kinds of bond are examined in naming a mode's motion, so it may also stretch others.", "The lines are at their harmonic, transverse frequencies. Stability away from Γ wasn't calculated. Intensities are areas, averaged over directions and for a mole of the formula as it's written. A relative one has the largest as 100, and is null where symmetry forbids the line. Brackets give the direction of the field that is absorbed. Only the main shares of the kinetic energy are given.", "The remaining notes are on the crystal's structure and ground state.", "A measured crystal that otherwise matches it is reported with a distortion to a lower symmetry, which the calculated one lacks."], "caution": "Some of these results are doubtful; see the notes after them.", "values": {"infrared_active_lines": 13, "strongest_line_cm-1": 137, "its_intensity_km_per_mol": 803, "total_intensity_km_per_mol": 3939, "highest_polar_longitudinal_frequency_cm-1": 363, "lines": [{"frequency_cm-1": 12, "symmetry": "B1g", "relative_intensity": null, "raman_active": true, "kinetic_energy": "Sr 100%"}, {"frequency_cm-1": 24, "symmetry": "B2g", "relative_intensity": null, "raman_active": true, "kinetic_energy": "Sr 100%"}, {"frequency_cm-1": 59, "symmetry": "Ag", "relative_intensity": null, "raman_active": true, "kinetic_energy": "Sr 99%"}, {"frequency_cm-1": 72, "symmetry": "B3u (∥ a)", "relative_intensity": 2, "raman_active": false, "kinetic_energy": "Sr 98%"}, {"frequency_cm-1": 85, "symmetry": "Au", "relative_intensity": null, "raman_active": false, "kinetic_energy": "Sr 100%"}, {"frequency_cm-1": 95, "symmetry": "B1u (∥ c)", "relative_intensity": 4, "raman_active": false, "kinetic_energy": "Sr 98%"}, {"frequency_cm-1": 118, "symmetry": "B3g", "relative_intensity": null, "raman_active": true, "kinetic_energy": "Sr 100%"}, {"frequency_cm-1": 119, "symmetry": "B1g", "relative_intensity": null, "raman_active": true, "kinetic_energy": "Sr 100%"}, {"frequency_cm-1": 137, "symmetry": "B3u (∥ a)", "relative_intensity": 100, "raman_active": false, "kinetic_energy": "Si 77%, Sr 22%"}, {"frequency_cm-1": 140, "symmetry": "B2g", "relative_intensity": null, "raman_active": true, "kinetic_energy": "Sr 98%"}, {"frequency_cm-1": 141, "symmetry": "B3g", "relative_intensity": null, "raman_active": true, "kinetic_energy": "Sr 100%"}, {"frequency_cm-1": 149, "symmetry": "Ag", "relative_intensity": null, "raman_active": true, "kinetic_energy": "Sr 97%"}, {"frequency_cm-1": 150, "symmetry": "B2u (∥ b)", "relative_intensity": 91, "raman_active": false, "kinetic_energy": "Si 85%"}, {"frequency_cm-1": 169, "symmetry": "B3u (∥ a)", "relative_intensity": 3, "raman_active": false, "kinetic_energy": "Sr 89%"}, {"frequency_cm-1": 169, "symmetry": "B2u (∥ b)", "relative_intensity": 0, "raman_active": false, "kinetic_energy": "Sr 95%"}, {"frequency_cm-1": 174, "symmetry": "B1u (∥ c)", "relative_intensity": 4, "raman_active": false, "kinetic_energy": "Sr 87%"}, {"frequency_cm-1": 176, "symmetry": "B2g", "relative_intensity": null, "raman_active": true, "kinetic_energy": "Si 98%"}, {"frequency_cm-1": 178, "symmetry": "B3g", "relative_intensity": null, "raman_active": true, "kinetic_energy": "Si 100%"}, {"frequency_cm-1": 181, "symmetry": "B1u (∥ c)", "relative_intensity": 97, "raman_active": false, "kinetic_energy": "Si 75%, Sr 24%"}, {"frequency_cm-1": 204, "symmetry": "Ag", "relative_intensity": null, "raman_active": true, "kinetic_energy": "Si 97%"}, {"frequency_cm-1": 231, "symmetry": "B3g", "relative_intensity": null, "raman_active": true, "kinetic_energy": "Sr 100%"}, {"frequency_cm-1": 274, "symmetry": "B2u (∥ b)", "relative_intensity": 59, "raman_active": false, "kinetic_energy": "O 94%", "motion": "stretches Sr–O"}, {"frequency_cm-1": 285, "symmetry": "B1u (∥ c)", "relative_intensity": 60, "raman_active": false, "kinetic_energy": "O 93%", "motion": "stretches Sr–O"}, {"frequency_cm-1": 285, "symmetry": "B3u (∥ a)", "relative_intensity": 64, "raman_active": false, "kinetic_energy": "O 93%", "motion": "stretches Sr–O"}, {"frequency_cm-1": 345, "symmetry": "B1u (∥ c)", "relative_intensity": 3, "raman_active": false, "kinetic_energy": "O 100%", "motion": "stretches Sr–O"}, {"frequency_cm-1": 356, "symmetry": "Au", "relative_intensity": null, "raman_active": false, "kinetic_energy": "O 100%", "motion": "stretches Sr–O"}, {"frequency_cm-1": 360, "symmetry": "B2u (∥ b)", "relative_intensity": 4, "raman_active": false, "kinetic_energy": "O 100%", "motion": "stretches Sr–O"}]}, "structure": {"cell": {"a": 7.077, "b": 10.032, "c": 7.121}, "sites": [["Sr", "4e", 0, 0.25, 0.0594], ["Sr", "8g", 0.25, 0.5308, 0.25], ["Si", "4e", 0, 0.25, 0.504], ["O", "4a", 0, 0, 0]], "relaxed_in": "r²SCAN+rVV10", "starting_structure": "a guess, made by putting other elements into another crystal's structure, and relaxing or resizing it with learned potentials"}, "ground_state": {"method": "r²SCAN+rVV10", "program": "dft", "energy_above_hull_meV_per_atom": 0, "magnetic_order": "none"}, "notes_on_the_results": {"notes": ["The second strongest line, at 181 cm⁻¹, is 97% as strong as the strongest, so a small error could make them change places.", "The Born charges, as means over directions and each element's atoms, are 2.35 for Sr, −3.96 for Si and −3.08 for O. A line's dipole needn't follow from the mean Born charges, since their principal values run from 1.90 to 2.72 for Sr.", "The lowest vibration at Γ, at 12 cm⁻¹, is too near zero to tell whether the crystal would distort.", "The remaining notes are on the crystal's structure and ground state.", "In r²SCAN+rVV10, a gap as narrow as this crystal's is often half the real one, or less."]}, "run_times": {"this_property": ["r²SCAN+rVV10 finite-difference Γ-point phonons with their ground state (10 atoms, 144 k-points): 87 s on 16 vCPUs (AMD EPYC).", "r²SCAN DFPT permittivity and Born charges with their ground state (10 atoms, 144 k-points, 9×9×9 k-mesh for the density and further k-points of its own for the field's response): 1.9 min on 16 vCPUs (AMD EPYC).", "Together these used 53 vCPU-minutes."]}}